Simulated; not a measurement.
{"series": "Ordered monolayers: R = octadecyl; bare Au(111); 3.92 molecules per nm²", "what_changes": "the head", "about": "These values are gathered from the members' own records, and the series may have further members that aren't given here. A pair of members is compared in the methods that have both. The methods disagree on it if two put it in opposite orders, each by more than any stated margin, and it's otherwise too close to tell if one is within that margin. Signs are counted likewise. A percentage is null where the mean size is within the margin. Agreement between methods doesn't show that they're right.", "quantities": [{"quantity": "the energy of the equation, per molecule, in eV", "methods_and_checks": ["Plane-wave PAW DFT in VASP 6.6.1, at 0 K with no vibrations. rev-vdW-DF2 relaxed the structures, and r²SCAN+rVV10, optB88-vdW and BEEF-vdW are single points on those. These calculations missed our marks against measured monolayers, as their changes of work function are off by 69 to 87%, mostly too negative, and their energies are unchecked. A second, harder search of 55 random layers found a packing over 0.1 eV lower for 3 of them, by up to 0.3 eV (16%). It moved their changes of work function, which depend strongly on the packing, by about 0.14 eV (12%) on average, and by up to 1.6 eV."], "members": [{"member": "R–COOH → RCOO* + ½ H₂", "rev-vdW-DF2": -1.18, "r²SCAN+rVV10": -1.32, "optB88-vdW": -1.86, "BEEF-vdW": -0.33}, {"member": "R–C≡CH → RCC* + ½ H₂", "rev-vdW-DF2": -1.26, "r²SCAN+rVV10": -1.39, "optB88-vdW": -1.81, "BEEF-vdW": -0.31}, {"member": "R–NH₂ → RNH₂*", "note": "Not every molecule has a bond to the face, going by distances.", "rev-vdW-DF2": -2.01, "r²SCAN+rVV10": -2.13, "optB88-vdW": -2.64, "BEEF-vdW": -1.38}, {"member": "R–OH → RO* + ½ H₂", "rev-vdW-DF2": -0.62, "r²SCAN+rVV10": -0.7, "optB88-vdW": -1.26, "BEEF-vdW": 0.07}, {"member": "R–PO(OH)₂ → RPO₃* + H₂", "rev-vdW-DF2": -0.19, "r²SCAN+rVV10": -0.25, "optB88-vdW": -0.85, "BEEF-vdW": 0.52}, {"member": "R–PO(OH)₂ → RPO₃H* + ½ H₂", "rev-vdW-DF2": -1.85, "r²SCAN+rVV10": -2.02, "optB88-vdW": -2.58, "BEEF-vdW": -1.1}, {"member": "R–SH → RS* + ½ H₂", "rev-vdW-DF2": -2.04, "r²SCAN+rVV10": -2.15, "optB88-vdW": -2.6, "BEEF-vdW": -1.15}, {"member": "R–SO₃H → RSO₃* + ½ H₂", "rev-vdW-DF2": -1.51, "r²SCAN+rVV10": -1.69, "optB88-vdW": -2.23, "BEEF-vdW": -0.83}], "agreement": {"margin": 0.1, "all methods": {"on_each_member's_sign": {"agree": 6, "disagree": 1, "too_close_to_tell": 1}, "on_each_pair's_order": {"agree": 24, "disagree": 0, "too_close_to_tell": 4}}, "r²SCAN+rVV10 against rev-vdW-DF2": {"on_each_member's_sign": {"agree": 8, "disagree": 0}, "on_each_pair's_order": {"agree": 26, "disagree": 0, "too_close_to_tell": 2}, "mean_difference": -0.124, "mean_absolute_difference_as_percent_of_the_mean_size": 9.3, "mean_absolute_difference_in_changes_between_members_as_percent_of_their_mean_size": 6.3}, "optB88-vdW against rev-vdW-DF2": {"on_each_member's_sign": {"agree": 8, "disagree": 0}, "on_each_pair's_order": {"agree": 24, "disagree": 0, "too_close_to_tell": 4}, "mean_difference": -0.646, "mean_absolute_difference_as_percent_of_the_mean_size": 48.5, "mean_absolute_difference_in_changes_between_members_as_percent_of_their_mean_size": 10.1}, "BEEF-vdW against rev-vdW-DF2": {"on_each_member's_sign": {"agree": 6, "disagree": 1, "too_close_to_tell": 1}, "on_each_pair's_order": {"agree": 25, "disagree": 0, "too_close_to_tell": 3}, "mean_difference": 0.769, "mean_absolute_difference_as_percent_of_the_mean_size": 57.7, "mean_absolute_difference_in_changes_between_members_as_percent_of_their_mean_size": 17.2}}}, {"quantity": "the change of work function, in eV", "methods_and_checks": ["Plane-wave PAW DFT in VASP 6.6.1, at 0 K with no vibrations. rev-vdW-DF2 relaxed the structures, and r²SCAN+rVV10, optB88-vdW and BEEF-vdW are single points on those. These calculations missed our marks against measured monolayers, as their changes of work function are off by 69 to 87%, mostly too negative, and their energies are unchecked. A second, harder search of 55 random layers found a packing over 0.1 eV lower for 3 of them, by up to 0.3 eV (16%). It moved their changes of work function, which depend strongly on the packing, by about 0.14 eV (12%) on average, and by up to 1.6 eV."], "members": [{"member": "R–COOH → RCOO* + ½ H₂", "rev-vdW-DF2": -0.76, "r²SCAN+rVV10": -0.63, "optB88-vdW": -0.7, "BEEF-vdW": -0.52}, {"member": "R–C≡CH → RCC* + ½ H₂", "rev-vdW-DF2": -1.92, "r²SCAN+rVV10": -1.9, "optB88-vdW": -1.89, "BEEF-vdW": -1.76}, {"member": "R–NH₂ → RNH₂*", "note": "Not every molecule has a bond to the face, going by distances.", "rev-vdW-DF2": -2.08, "r²SCAN+rVV10": -2.06, "optB88-vdW": -2.07, "BEEF-vdW": -1.97}, {"member": "R–OH → RO* + ½ H₂", "rev-vdW-DF2": -0.82, "r²SCAN+rVV10": -0.69, "optB88-vdW": -0.78, "BEEF-vdW": -0.61}, {"member": "R–PO(OH)₂ → RPO₃* + H₂", "rev-vdW-DF2": 0.01, "r²SCAN+rVV10": 0.27, "optB88-vdW": 0.08, "BEEF-vdW": 0.33}, {"member": "R–PO(OH)₂ → RPO₃H* + ½ H₂", "rev-vdW-DF2": -0.84, "r²SCAN+rVV10": -0.7, "optB88-vdW": -0.79, "BEEF-vdW": -0.6}, {"member": "R–SH → RS* + ½ H₂", "rev-vdW-DF2": -1.46, "r²SCAN+rVV10": -1.37, "optB88-vdW": -1.42, "BEEF-vdW": -1.25}, {"member": "R–SO₃H → RSO₃* + ½ H₂", "rev-vdW-DF2": -0.12, "r²SCAN+rVV10": 0.04, "optB88-vdW": -0.07, "BEEF-vdW": 0.13}], "agreement": {"margin": 0.3, "all methods": {"on_each_member's_sign": {"agree": 6, "disagree": 0, "too_close_to_tell": 2}, "on_each_pair's_order": {"agree": 23, "disagree": 0, "too_close_to_tell": 5}}, "r²SCAN+rVV10 against rev-vdW-DF2": {"on_each_member's_sign": {"agree": 6, "disagree": 0, "too_close_to_tell": 2}, "on_each_pair's_order": {"agree": 23, "disagree": 0, "too_close_to_tell": 5}, "mean_difference": 0.119, "mean_absolute_difference_as_percent_of_the_mean_size": 11.9, "mean_absolute_difference_in_changes_between_members_as_percent_of_their_mean_size": 9.8}, "optB88-vdW against rev-vdW-DF2": {"on_each_member's_sign": {"agree": 6, "disagree": 0, "too_close_to_tell": 2}, "on_each_pair's_order": {"agree": 23, "disagree": 0, "too_close_to_tell": 5}, "mean_difference": 0.0438, "mean_absolute_difference_as_percent_of_the_mean_size": 4.4, "mean_absolute_difference_in_changes_between_members_as_percent_of_their_mean_size": 2.4}, "BEEF-vdW against rev-vdW-DF2": {"on_each_member's_sign": {"agree": 6, "disagree": 0, "too_close_to_tell": 2}, "on_each_pair's_order": {"agree": 23, "disagree": 0, "too_close_to_tell": 5}, "mean_difference": 0.217, "mean_absolute_difference_as_percent_of_the_mean_size": 21.7, "mean_absolute_difference_in_changes_between_members_as_percent_of_their_mean_size": 7.9}}}]}